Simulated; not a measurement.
{"formula": "Ba3GaO4F", "space_group": "I4/mcm", "property": "elastic stiffness", "method": {"name": "r²SCAN, from the stresses under strains of about 1% with the atoms relaxed, at 0 K", "program": "dft", "known_error": "In our tests of r²SCAN on semiconductors and insulators without moments, the bulk modulus was typically 6% from the measured one (167 crystals), and the shear modulus 4%, mostly too high (57)."}, "notes": ["The constants are the independent ones, in Voigt's notation, with x along a and y in the plane of a and b.", "The first three moduli are a polycrystal's, as Hill's means of Reuss's and Voigt's bounds, and they give the sound speeds and the Debye temperature. The hydrostatic bulk modulus is a single crystal's, in the limit of zero pressure. The minimum conductivity is Cahill's estimate of what vibrations alone would carry in the same solid fully disordered, at high temperature, and isn't the crystal's.", "An elastically stable crystal can still have unstable vibrations.", "The remaining notes are on the crystal's structure and ground state.", "The gap in r²SCAN is typically 20 to 30% too narrow, by our tests."], "values": {"bulk_modulus_GPa": 83.4, "shear_modulus_GPa": 39.8, "young_modulus_GPa": 103, "poisson_ratio": 0.29, "elastically_stable": true, "elastic_constants_GPa": {"C11": 115, "C12": 66.0, "C13": 60.3, "C33": 151, "C44": 47.7, "C66": 44.9}, "density_g_per_cm3": 6.12, "hydrostatic_bulk_modulus_GPa": 83.0, "bulk_modulus_bounds_GPa": [83.0, 83.9], "shear_modulus_bounds_GPa": [38.5, 41.1], "universal_anisotropy_index": 0.34, "bulk_over_shear_modulus": 2.1, "young_moduli_along_x_y_z_GPa": [72.0, 72.0, 111], "linear_compressibilities_along_x_y_z_per_TPa": [4.51, 4.51, 3.02], "longitudinal_sound_speed_km_per_s": 4.72, "transverse_sound_speed_km_per_s": 2.55, "mean_sound_speed_km_per_s": 2.85, "debye_temperature_K": 329, "minimum_lattice_thermal_conductivity_W_per_m_K": 0.83}, "structure": {"cell": {"a": 7.231, "c": 11.728}, "sites": [["Ba", "4a", 0, 0, 0.25], ["Ba", "8h", 0.1687, 0.6687, 0], ["Ga", "4b", 0, 0.5, 0.25], ["O", "16l", 0.1413, 0.6413, 0.351], ["F", "4c", 0, 0, 0]], "relaxed_in": "r²SCAN", "starting_structure": "a guess, made by putting other elements into another crystal's structure, and relaxing or resizing it with learned potentials"}, "ground_state": {"method": "r²SCAN", "program": "dft", "energy_above_hull_meV_per_atom": 0, "magnetic_order": "none"}, "run_times": {"this_property": ["r²SCAN relaxation in a fixed cell for the elastic constants, 5 runs (18 atoms, 75 k-points): from 7 s (2 steps) to 22 s (6 steps) on 16 vCPUs (AMD EPYC), summing to 69 s."]}}